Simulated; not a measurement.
{"series": "Paramagnetic Lu on a cation's site, where that cation's formal charge and the defect's charge add to +4, with S = 1/2", "what_changes": "the host or the site, and with them perhaps the atom that holds the spin", "about": "These values are gathered from the members' own records, and the series may have further members that aren't given here. A pair of members is compared in the methods that have both. The methods disagree on it if two put it in opposite orders, each by more than any stated margin, and it's otherwise too close to tell if one is within that margin. Signs are counted likewise. A percentage is null where the mean size is within the margin. Agreement between methods doesn't show that they're right.", "quantities": [{"quantity": "the isotropic hyperfine coupling of ¹⁷⁵Lu, in MHz", "methods_and_checks": ["These are calculated by DFT in VASP, in HSE06, a dielectric-dependent PBE0, r²SCAN and PBEsol, all at HSE06's static structure, with no spin–orbit coupling. Even in the hybrids, a small isotropic part can be off by tens of per cent or more for that reason, as each record's tests on radicals show. Each cell has one k-point. For the same spin density a coupling goes as 1/S. Against measured couplings, HSE06's median error in size was 7% for nuclei other than transition-metal guests' own, which passed our check, and 39% for those, which missed it: d³ and d⁵ ions were too small, and the d⁷ and d⁸ ions of Co, Ni and Cu too large."], "members": [{"member": "Lu_Hf(0) in monoclinic HfO₂", "note": "perhaps not the lowest state", "HSE06": -32.7, "DD-PBE0": -32.2, "r²SCAN": -21.4, "PBEsol": -19.2}, {"member": "Lu_Hf(0) in polar orthorhombic HfO₂", "note": "its own record has a further note; perhaps not the lowest state", "HSE06": -1.79, "DD-PBE0": -2.51, "r²SCAN": 3.52, "PBEsol": -4.79}], "agreement": {"margin": 1.0, "all methods": {"on_each_member's_sign": {"agree": 1, "disagree": 1}, "on_each_pair's_order": {"agree": 1, "disagree": 0}}, "DD-PBE0 against HSE06": {"on_each_member's_sign": {"agree": 2, "disagree": 0}, "on_each_pair's_order": {"agree": 1, "disagree": 0}, "mean_difference": -0.11, "mean_absolute_difference_as_percent_of_the_mean_size": 3.5, "mean_absolute_difference_in_changes_between_members_as_percent_of_their_mean_size": 3.9}, "r²SCAN against HSE06": {"on_each_member's_sign": {"agree": 1, "disagree": 1}, "on_each_pair's_order": {"agree": 1, "disagree": 0}, "mean_difference": 8.31, "mean_absolute_difference_as_percent_of_the_mean_size": 48.2, "mean_absolute_difference_in_changes_between_members_as_percent_of_their_mean_size": 19.4}, "PBEsol against HSE06": {"on_each_member's_sign": {"agree": 2, "disagree": 0}, "on_each_pair's_order": {"agree": 1, "disagree": 0}, "mean_difference": 5.25, "mean_absolute_difference_as_percent_of_the_mean_size": 47.8, "mean_absolute_difference_in_changes_between_members_as_percent_of_their_mean_size": 53.4}}}, {"quantity": "the net spin in the space that is nearer to the guest than to any other atom, in electrons", "methods_and_checks": ["These are calculated by DFT in VASP, in HSE06, a dielectric-dependent PBE0, r²SCAN and PBEsol, all at HSE06's static structure, with no spin–orbit coupling. Even in the hybrids, a small isotropic part can be off by tens of per cent or more for that reason, as each record's tests on radicals show. Each cell has one k-point. For the same spin density a coupling goes as 1/S. Against measured couplings, HSE06's median error in size was 7% for nuclei other than transition-metal guests' own, which passed our check, and 39% for those, which missed it: d³ and d⁵ ions were too small, and the d⁷ and d⁸ ions of Co, Ni and Cu too large."], "members": [{"member": "Lu_Hf(0) in monoclinic HfO₂", "note": "perhaps not the lowest state", "HSE06": -0.002, "DD-PBE0": -0.002, "r²SCAN": 0.009, "PBEsol": 0.011}, {"member": "Lu_Hf(0) in polar orthorhombic HfO₂", "note": "its own record has a further note; perhaps not the lowest state", "HSE06": 0.005, "DD-PBE0": 0.006, "r²SCAN": 0.014, "PBEsol": 0.017}], "agreement": {"margin": 0.02, "all methods": {"on_each_member's_sign": {"agree": 0, "disagree": 0, "too_close_to_tell": 2}, "on_each_pair's_order": {"agree": 0, "disagree": 0, "too_close_to_tell": 1}}, "DD-PBE0 against HSE06": {"on_each_member's_sign": {"agree": 0, "disagree": 0, "too_close_to_tell": 2}, "on_each_pair's_order": {"agree": 0, "disagree": 0, "too_close_to_tell": 1}, "mean_difference": 0.0005, "mean_absolute_difference_as_percent_of_the_mean_size": null, "mean_absolute_difference_in_changes_between_members_as_percent_of_their_mean_size": null}, "r²SCAN against HSE06": {"on_each_member's_sign": {"agree": 0, "disagree": 0, "too_close_to_tell": 2}, "on_each_pair's_order": {"agree": 0, "disagree": 0, "too_close_to_tell": 1}, "mean_difference": 0.01, "mean_absolute_difference_as_percent_of_the_mean_size": null, "mean_absolute_difference_in_changes_between_members_as_percent_of_their_mean_size": null}, "PBEsol against HSE06": {"on_each_member's_sign": {"agree": 0, "disagree": 0, "too_close_to_tell": 2}, "on_each_pair's_order": {"agree": 0, "disagree": 0, "too_close_to_tell": 1}, "mean_difference": 0.0125, "mean_absolute_difference_as_percent_of_the_mean_size": null, "mean_absolute_difference_in_changes_between_members_as_percent_of_their_mean_size": null}}}]}